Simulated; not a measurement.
{"series": "Single impacts of He on bare W(100), along the normal, aimed at point 11 of an evenly scattered sequence", "what_changes": "the impact's energy", "about": "These values are gathered from the members' own records, and the series may have further members that aren't given here. A pair of members is compared in the methods that have both. The methods disagree on it if two put it in opposite orders, each by more than any stated margin, and it's otherwise too close to tell if one is within that margin. Signs are counted likewise. A percentage is null where the mean size is within the margin. Agreement between methods doesn't show that they're right.", "quantities": [{"quantity": "the share of its energy that the projectile takes away, in %", "methods_and_checks": ["Each value is from one trajectory of a neutral atom into a slab at rest, by Born–Oppenheimer dynamics in VASP in the functional that is named. In r²SCAN this method passed our check against measured scattering and trapping of noble gases on Pt and W, which doesn't test damage or sputtering. The periodic cells are small, which can change what leaves and the damage. Such cells were tested against much larger ones with Ar, on a learned potential. Where either cell lost an atom off its top, both lost as many in about 70%. The counts of broken bonds differed by 28% of their mean. Bonds are judged by distance."], "members": [{"member": "8 eV", "note": "In r²SCAN: The He is reflected, and keeps 7.03 eV (87.8% of its energy). Nothing else leaves within 111 fs. No bond is left broken or new.", "r²SCAN": 87.8}, {"member": "15 eV", "note": "In r²SCAN: The He is reflected, and keeps 10.58 eV (70.6% of its energy). Nothing else leaves within 119 fs. Its own record lists a doubt.", "r²SCAN": 70.6}, {"member": "25 eV", "note": "In r²SCAN: The He hasn't left by the end, when it's 9.1 Å beneath the host's top, with 0.6 eV of kinetic energy. Once relaxed it lies 8.4 Å beneath the host's top, 1.85 Å from the nearest W. Nothing leaves within 341 fs. Once relaxed, the slab's remaining atoms are within 0.2 Å of their places, and no bond between them is broken or new. Its own record lists a doubt."}]}, {"quantity": "the projectile's greatest depth beneath the host's highest atom, in Å", "methods_and_checks": ["Each value is from one trajectory of a neutral atom into a slab at rest, by Born–Oppenheimer dynamics in VASP in the functional that is named. In r²SCAN this method passed our check against measured scattering and trapping of noble gases on Pt and W, which doesn't test damage or sputtering."], "members": [{"member": "8 eV", "r²SCAN": -0.45}, {"member": "15 eV", "note": "Its own record lists a doubt.", "r²SCAN": 0.87}, {"member": "25 eV", "note": "Its own record lists a doubt.", "r²SCAN": 9.76}]}, {"quantity": "the greatest kinetic energy of any of the slab's atoms, in eV", "methods_and_checks": ["Each value is from one trajectory of a neutral atom into a slab at rest, by Born–Oppenheimer dynamics in VASP in the functional that is named. In r²SCAN this method passed our check against measured scattering and trapping of noble gases on Pt and W, which doesn't test damage or sputtering."], "members": [{"member": "8 eV", "r²SCAN": 0.49}, {"member": "15 eV", "note": "Its own record lists a doubt.", "r²SCAN": 1.18}, {"member": "25 eV", "note": "Its own record lists a doubt.", "r²SCAN": 1.94}]}, {"quantity": "the potential energy at the step with the greatest force on the projectile, in eV", "methods_and_checks": ["Single points in VASP on structures from one r²SCAN trajectory for each member, counted from the slab at rest and the projectile far away. All the methods share those structures, and what an impact leaves is partly chance, so their agreement doesn't make a jump between members a trend. No such energy has been checked against a measurement."], "members": [{"member": "8 eV", "r²SCAN": 7.25, "r²SCAN+rVV10": 7.2, "PBEsol": 6.84, "RPBE": 7.69}, {"member": "15 eV", "note": "Its own record lists a doubt.", "r²SCAN": 12.71, "r²SCAN+rVV10": 12.65, "PBEsol": 12.12, "RPBE": 13.14}, {"member": "25 eV", "note": "Its own record lists a doubt.", "r²SCAN": 21.23, "r²SCAN+rVV10": 21.2, "PBEsol": 20.34, "RPBE": 21.59}], "agreement": {"margin": 0.2, "all methods": {"on_each_member's_sign": {"agree": 3, "disagree": 0}, "on_each_pair's_order": {"agree": 3, "disagree": 0}}, "r²SCAN+rVV10 against r²SCAN": {"on_each_member's_sign": {"agree": 3, "disagree": 0}, "on_each_pair's_order": {"agree": 3, "disagree": 0}, "mean_difference": -0.0467, "mean_absolute_difference_as_percent_of_the_mean_size": 0.3, "mean_absolute_difference_in_changes_between_members_as_percent_of_their_mean_size": 0.2}, "PBEsol against r²SCAN": {"on_each_member's_sign": {"agree": 3, "disagree": 0}, "on_each_pair's_order": {"agree": 3, "disagree": 0}, "mean_difference": -0.63, "mean_absolute_difference_as_percent_of_the_mean_size": 4.6, "mean_absolute_difference_in_changes_between_members_as_percent_of_their_mean_size": 3.4}, "RPBE against r²SCAN": {"on_each_member's_sign": {"agree": 3, "disagree": 0}, "on_each_pair's_order": {"agree": 3, "disagree": 0}, "mean_difference": 0.41, "mean_absolute_difference_as_percent_of_the_mean_size": 3.0, "mean_absolute_difference_in_changes_between_members_as_percent_of_their_mean_size": 0.6}}}]}